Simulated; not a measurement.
{"material": "amorphous Si₈₇Sc₁₃ oxynitride with 23% N", "family": "silicate, aluminate and oxynitride glasses", "design": {"Al": 0, "Mg": 0, "Sr": 0, "La": 0, "Y": 0, "Sc": 13, "Ta": 0, "Ti": 0, "nitrogen": 23}, "nominal_atomic_percent": {"Si": 31.8, "Sc": 4.75, "O": 48.85, "N": 14.59}, "method": "One small cell of this glass, which a learned potential quenched from the melt. r²SCAN in the DFT code relaxed the atoms without spin, in a cell whose volume the potential had set, and HSE06 was run on the result. A gap lies between a cell's highest filled and lowest empty levels at Γ, so tail and defect states count. The formation energy is from the elements' crystals and O₂ and N₂ molecules, with no correction. The quench is many orders of magnitude faster than any real melt's, and the glass has no hydrogen or pores, so a deposited film may be denser or lighter. This composition may crystallise, unmix or lose nitrogen when it is really melted.", "check_against_measurements": "None of these values has been checked against measurements.", "atoms_in_the_cell": {"N": 12, "O": 40, "Sc": 4, "Si": 26}, "shows_crystalline_order": false, "formation_energy_ev_per_atom": -2.501, "r2scan_gap_ev": 3.906, "hse06_gap_ev": 5.064, "relaxation": {"converged": true, "steps": 13, "energy_change_ev": -0.19, "largest_force_left_ev_per_angstrom": 0.041}, "structure_from_the_learned_potential": {"cubic_cell_side_angstrom": 10.283, "positions_angstrom": {"N": [[7.991, 5.638, 6.797], [8.338, 8.649, 7.398], [9.584, 0.35, 5.628], [7.95, 3.486, 2.232], [1.219, 9.11, 3.945], [3.023, 0.928, 3.08], [2.402, 6.744, 5.023], [7.343, 3.278, 5.016], [9.974, 3.38, 6.292], [3.848, 5.468, 1.298], [4.73, 2.374, 6.288], [4.645, 2.609, 1.505]], "O": [[6.968, 0.712, 6.081], [0.322, 8.969, 9.221], [7.705, 7.818, 5.106], [1.528, 6.659, 2.494], [3.278, 3.973, 3.59], [1.497, 1.176, 5.464], [3.268, 8.671, 2.234], [10.069, 6.865, 4.441], [4.833, 5.173, 6.144], [7.913, 5.6, 3.796], [1.285, 4.827, 0.718], [10.114, 2.466, 3.756], [3.205, 1.11, 8.058], [2.046, 7.283, 0.065], [7.292, 3.308, 7.52], [3.246, 7.291, 7.53], [5.395, 7.76, 1.075], [8.491, 7.888, 2.599], [1.123, 5.742, 7.211], [1.197, 8.617, 6.551], [1.069, 9.545, 1.397], [8.681, 0.855, 2.311], [4.821, 9.134, 8.373], [0.645, 3.634, 8.837], [8.265, 9.081, 10.236], [5.633, 4.606, 3.181], [8.824, 0.559, 8.223], [6.549, 5.397, 0.74], [2.836, 9.724, 9.907], [4.444, 3.321, 8.915], [6.754, 3.022, 10.117], [5.024, 6.405, 9.172], [6.003, 7.29, 7.063], [8.949, 4.616, 10.259], [5.131, 7.625, 3.719], [5.369, 1.755, 3.998], [5.099, 0.929, 9.817], [2.405, 3.382, 6.94], [10.233, 2.632, 1.055], [5.441, 10.072, 2.283]], "Sc": [[4.274, 5.984, 4.528], [9.136, 9.405, 1.649], [6.013, 4.872, 7.578], [3.218, 2.301, 4.764]], "Si": [[8.53, 7.061, 3.952], [4.288, 4.097, 2.318], [7.625, 7.276, 6.638], [6.181, 2.043, 5.49], [9.013, 9.308, 8.851], [1.933, 7.069, 6.597], [1.263, 7.322, 3.947], [0.831, 9.811, 5.47], [8.277, 3.989, 6.407], [5.234, 2.491, 10.171], [3.996, 0.069, 9.015], [4.886, 8.523, 2.424], [4.65, 1.179, 2.61], [0.14, 3.913, 0.059], [7.194, 4.195, 3.587], [7.575, 4.135, 0.691], [5.205, 6.27, 0.537], [9.249, 2.342, 2.354], [10.228, 1.946, 5.301], [2.189, 6.069, 1.153], [2.191, 9.792, 2.704], [8.309, 0.024, 6.732], [3.721, 2.582, 7.584], [4.737, 7.58, 8.012], [1.56, 8.831, 10.241], [0.94, 4.105, 7.313]]}}, "structure_relaxed_by_dft": {"cubic_cell_side_angstrom": 10.283, "positions_angstrom": {"N": [[7.973, 5.673, 6.782], [8.309, 8.666, 7.352], [9.613, 0.358, 5.639], [7.96, 3.426, 2.198], [1.348, 9.09, 4.024], [3.086, 0.91, 3.075], [2.427, 6.708, 5.104], [7.369, 3.306, 5.001], [9.977, 3.399, 6.315], [3.858, 5.473, 1.282], [4.7, 2.337, 6.216], [4.68, 2.618, 1.512]], "O": [[6.988, 0.755, 6.067], [0.044, 8.96, 9.527], [7.692, 7.807, 5.019], [1.602, 6.646, 2.569], [3.329, 4.005, 3.585], [1.514, 1.198, 5.445], [3.317, 8.693, 2.165], [10.099, 6.911, 4.488], [4.843, 5.13, 6.231], [8.025, 5.576, 3.73], [1.229, 4.87, 0.758], [10.102, 2.466, 3.765], [3.191, 1.164, 8.033], [1.971, 7.294, 0.111], [7.264, 3.365, 7.505], [3.227, 7.305, 7.601], [5.492, 7.719, 1.134], [8.625, 7.862, 2.523], [1.085, 5.769, 7.276], [1.175, 8.623, 6.613], [1.077, 9.563, 1.467], [8.773, 0.793, 2.263], [4.806, 9.191, 8.342], [0.69, 3.626, 8.862], [7.91, 9.16, 10.165], [5.682, 4.637, 3.166], [8.777, 0.57, 8.211], [6.51, 5.276, 0.618], [2.674, 9.695, 9.742], [4.493, 3.291, 8.9], [6.781, 2.86, 10.102], [5.058, 6.485, 9.183], [5.98, 7.323, 7.028], [8.923, 4.525, 10.199], [5.095, 7.613, 3.748], [5.423, 1.792, 3.957], [4.964, 0.876, 9.897], [2.425, 3.435, 6.946], [10.271, 2.623, 1.065], [5.494, 10.055, 2.313]], "Sc": [[4.296, 5.943, 4.608], [9.068, 9.37, 1.446], [6.089, 4.98, 7.658], [3.222, 2.29, 4.709]], "Si": [[8.59, 7.068, 3.893], [4.338, 4.11, 2.314], [7.604, 7.303, 6.563], [6.191, 2.073, 5.464], [8.802, 9.336, 8.869], [1.931, 7.072, 6.651], [1.314, 7.304, 4.013], [0.862, 9.817, 5.496], [8.256, 4.025, 6.401], [5.225, 2.44, 10.167], [3.906, 0.076, 8.981], [4.921, 8.508, 2.448], [4.707, 1.169, 2.607], [0.144, 3.904, 0.071], [7.247, 4.196, 3.548], [7.565, 4.023, 0.643], [5.225, 6.267, 0.531], [9.276, 2.292, 2.343], [10.24, 1.966, 5.313], [2.188, 6.08, 1.187], [2.236, 9.773, 2.728], [8.31, 0.036, 6.705], [3.753, 2.618, 7.545], [4.738, 7.628, 8.011], [1.467, 8.835, 0.023], [0.95, 4.122, 7.336]]}}, "run_times": ["a learned potential's quench at 7 K/ps in LAMMPS, 4 melts to a run, 4 runs (397 to 402 atoms): 5,108 to 6,185 s each on 4 vCPUs (AMD EPYC).", "a learned potential's quench of 6 small cells in LAMMPS (82 atoms): 358 s on 4 vCPUs (AMD EPYC).", "r²SCAN relaxation, 6 runs (82 atoms): 38 to 91 s each on 16 vCPUs (AMD EPYC, Intel Xeon).", "r²SCAN single point, 6 runs (82 atoms): 8 to 13 s each on 16 vCPUs (AMD EPYC).", "HSE06 single point, 6 runs (82 atoms): 16 to 39 s each on 16 vCPUs (AMD EPYC, Intel Xeon)."]}